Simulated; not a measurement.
{"series": "Competing phases: perovskite AZrO₃ with 4 Ca for A in 8 formula units, with its cations in a quasi-random order, stress-free", "what_changes": "A", "about": "These values are gathered from the members' own records, and the series may have further members that aren't given here. A pair of members is compared in the methods that have both. The methods disagree on it if two put it in opposite orders, each by more than any stated margin, and it's otherwise too close to tell if one is within that margin. Signs are counted likewise. A percentage is null where the mean size is within the margin. Agreement between methods doesn't show that they're right.", "quantities": [{"quantity": "its energy over the compounds into which it could split, in meV per formula unit", "methods_and_checks": ["DFT in VASP at 0 K, in small ordered cells, from structures that the learned potential PET-MAD proposed. Each functional has its own relaxations, but for HSE06, which is on the r²SCAN+rVV10 structures. For such cells it has no check against measurements. A doped cell is one arrangement in one shape of cell, either of which can decide the sign of a change."], "members": [{"member": "Ba", "note": "As the cell repeats, its added Ca atoms form an endless network of sites under 4 Å apart. ", "r²SCAN+rVV10": 201.4, "PBEsol": 168.5, "LDA": 180.9, "HSE06": 184.3}, {"member": "Sr", "note": "As the cell repeats, its added Ca atoms form an endless network of sites under 4 Å apart. ", "r²SCAN+rVV10": 55.7, "PBEsol": 48.3, "LDA": 51.9, "HSE06": 51.0}], "agreement": {"margin": 1.5, "all methods": {"on_each_member's_sign": {"agree": 2, "disagree": 0}, "on_each_pair's_order": {"agree": 1, "disagree": 0}}, "PBEsol against r²SCAN+rVV10": {"on_each_member's_sign": {"agree": 2, "disagree": 0}, "on_each_pair's_order": {"agree": 1, "disagree": 0}, "mean_difference": -20.2, "mean_absolute_difference_as_percent_of_the_mean_size": 15.7, "mean_absolute_difference_in_changes_between_members_as_percent_of_their_mean_size": 17.5}, "LDA against r²SCAN+rVV10": {"on_each_member's_sign": {"agree": 2, "disagree": 0}, "on_each_pair's_order": {"agree": 1, "disagree": 0}, "mean_difference": -12.2, "mean_absolute_difference_as_percent_of_the_mean_size": 9.5, "mean_absolute_difference_in_changes_between_members_as_percent_of_their_mean_size": 11.5}, "HSE06 against r²SCAN+rVV10": {"on_each_member's_sign": {"agree": 2, "disagree": 0}, "on_each_pair's_order": {"agree": 1, "disagree": 0}, "mean_difference": -10.9, "mean_absolute_difference_as_percent_of_the_mean_size": 8.5, "mean_absolute_difference_in_changes_between_members_as_percent_of_their_mean_size": 8.5}}}]}